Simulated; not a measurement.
{"series": "Adsorption of single atoms on Ge(111), with one Cl on each top Ge atom", "what_changes": "the element", "about": "These values are gathered from the members' own records, and the series may have further members that aren't given here. A pair of members is compared in the methods that have both. The methods disagree on it if two put it in opposite orders, each by more than any stated margin, and it's otherwise too close to tell if one is within that margin. Signs are counted likewise. A percentage is null where the mean size is within the margin. Agreement between methods doesn't show that they're right.", "quantities": [{"quantity": "adsorption energy, in eV", "methods_and_checks": ["Plane-wave PAW DFT, with one adsorbate in a periodic slab's cell. A learned potential proposed the poses, r²SCAN+rVV10 relaxed the best, and the other functionals took its lowest structure, which they relaxed again on metals and left as it was elsewhere, so another form may be lower in them. Each value is for the lowest structure found in which the adsorbate stays whole, counted from the clean slab and the free adsorbate, and is negative for binding. A member that reacted in every start, or in effect in its lowest structure, is missing. Reactions weren't searched for and no barrier was calculated, so a member with no remark on a lower product may be only metastable too. Members can also differ in their cell, as each one's coverage shows, and unlike surfaces in their slab's thickness and in how fully they're ended."], "members": [{"member": "H", "note": "0.8 per nm²; H bonded to the surface's Ge at 1.53 Å, with 1 Ge–Ge bond of the slab opened, reaching below the outermost atoms; the search also met a lower product of a reaction, at -1.22 eV in r²SCAN+rVV10; its class is unchecked against measurements", "r²SCAN+rVV10": -0.72, "rev-vdW-DF2": -0.88, "RPBE-D3": -0.69, "HSE06-D3": -0.59, "ωB97M-V": -0.69}, {"member": "N", "note": "0.8 per nm²; N bonded to the surface's Ge at 1.88 Å, with 1 Ge–Ge bond of the slab opened, reaching below the outermost atoms; its class is unchecked against measurements", "r²SCAN+rVV10": -2.66, "rev-vdW-DF2": -3.25, "RPBE-D3": -2.8, "HSE06-D3": -2.5, "ωB97M-V": -2.56}, {"member": "O", "note": "0.8 per nm²; O bonded to the surface's Ge at 1.74 Å, with 1 Ge–Ge bond of the slab opened, reaching below the outermost atoms; its class is unchecked against measurements", "r²SCAN+rVV10": -4.36, "rev-vdW-DF2": -4.42, "RPBE-D3": -3.92, "HSE06-D3": -4.08, "ωB97M-V": -4.34}, {"member": "F", "note": "0.8 per nm²; F bonded to the surface's Ge at 1.80 Å, reaching below the outermost atoms; its class is unchecked against measurements; its own record has a doubt", "r²SCAN+rVV10": -2.59, "rev-vdW-DF2": -2.92, "RPBE-D3": -2.44, "HSE06-D3": -2.15}, {"member": "Cl", "note": "0.8 per nm²; Cl bonded to the surface's Ge at 2.17 Å, with 1 Ge–Ge bond of the slab opened; on a denser k-mesh than usual; this state may have a partly filled band, so its energy may depend more than usual on the coverage; its class is unchecked against measurements; its own record has a doubt", "r²SCAN+rVV10": -0.99, "rev-vdW-DF2": -1.36, "RPBE-D3": -1.07}], "agreement": {"margin": 0.05, "all methods": {"on_each_member's_sign": {"agree": 5, "disagree": 0}, "on_each_pair's_order": {"agree": 10, "disagree": 0}}, "rev-vdW-DF2 against r²SCAN+rVV10": {"on_each_member's_sign": {"agree": 5, "disagree": 0}, "on_each_pair's_order": {"agree": 10, "disagree": 0}, "mean_difference": -0.302, "mean_absolute_difference_as_percent_of_the_mean_size": 13.3, "mean_absolute_difference_in_changes_between_members_as_percent_of_their_mean_size": 14.2}, "RPBE-D3 against r²SCAN+rVV10": {"on_each_member's_sign": {"agree": 5, "disagree": 0}, "on_each_pair's_order": {"agree": 10, "disagree": 0}, "mean_difference": 0.08, "mean_absolute_difference_as_percent_of_the_mean_size": 7.4, "mean_absolute_difference_in_changes_between_members_as_percent_of_their_mean_size": 15.5}, "HSE06-D3 against r²SCAN+rVV10": {"on_each_member's_sign": {"agree": 4, "disagree": 0}, "on_each_pair's_order": {"agree": 6, "disagree": 0}, "mean_difference": 0.253, "mean_absolute_difference_as_percent_of_the_mean_size": 9.8, "mean_absolute_difference_in_changes_between_members_as_percent_of_their_mean_size": 9.6}, "ωB97M-V against r²SCAN+rVV10": {"on_each_member's_sign": {"agree": 3, "disagree": 0}, "on_each_pair's_order": {"agree": 3, "disagree": 0}, "mean_difference": 0.05, "mean_absolute_difference_as_percent_of_the_mean_size": 1.9, "mean_absolute_difference_in_changes_between_members_as_percent_of_their_mean_size": 2.2}}}]}